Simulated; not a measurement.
{"title": "Ordered monolayers of R–NH₂ (R = octadecyl) on bare GaN(10-10)", "method": "Plane-wave PAW DFT in VASP 6.6.1, at 0 K with no vibrations. rev-vdW-DF2 relaxed the structures, and r²SCAN+rVV10, optB88-vdW and BEEF-vdW are single points on those. The three vdW-DFs use VASP's recommended PAW datasets at 500 eV, and r²SCAN+rVV10 harder ones at 600 eV. The single points have real-space projectors, a dipole correction and on a metal a finer mesh of k-points than the relaxations. Smearing is Gaussian, of 0.15 eV on a metal and otherwise 0.03, and energies are extrapolated to none. At each density, rigid molecules with extended chains were packed from random starts, the learned potential PET-MAD-S with D3 relaxed and varied the best of those, and DFT relaxed the lowest few. The free molecule is the lowest of up to four conformers, with its chain extended. A second search on the potential began from the lowest arrangements of the heads and their protons that it had found with ethyl tails. Where a layer seemed to lie too high it had a further start, which was built from a like layer with another tail or on a like face, or came from a longer search on the potential.", "known_errors": "This kind of calculation missed our marks against measured monolayers, each of which was compared at its measured density, or else at the one with the lowest energy per molecule. For 33 layers the change of work function was off by 0.5 to 0.6 eV (69 to 87%, by the functional), mostly too negative, which is about as poor as guessing one value. Only 8 of those were measured from a clean face, and there rev-vdW-DF2 was off by 0.4 eV (56%). The tilts of 22 were off by 23° (109%), mostly too large. The thicknesses of 13 were off by 18%, and the densities of 18 by 19%, both mostly too small. The energies are unchecked. A second, harder search of 55 random layers found a packing over 0.1 eV lower for 3 of them, by up to 0.3 eV (16%). It moved their changes of work function, which depend strongly on the packing, by about 0.14 eV (12%) on average, and by up to 1.6 eV. Finer k-points moved 16 layers' energies by at most 0.02 eV (0.3% on average). The layer is a perfect crystal with at most three molecules in its cell, on a flat face. So small a cell can space the heads unevenly, which overstates a layer's crowding. A real layer has disordered chains, domains and pinholes, and may rebuild the face, as thiolates do on Cu, Ag and Au by binding adatoms. The search started from the stated form of the head, with acidic protons free to move, so another form may be lower. No barrier to forming the layer, or to its falling apart, was calculated. The energies leave out the entropy that a gas loses on binding, and any solvent, so they don't by themselves say which density forms. ", "face": {"name": "bare GaN(10-10)", "made": "The slab was cut from the bulk crystal, with 4 bilayers and a bare, relaxed back. The lowest 2 are held. It keeps the lattice constants of r²SCAN+rVV10, and was relaxed again in each layer's own cell."}, "molecule": {"formula": "C₁₈H₃₉N", "smiles": "NCCCCCCCCCCCCCCCCCC", "R": "octadecyl"}, "equation": "R–NH₂ → RNH₂*", "notation": "* marks what is on the face, and a negative energy is downhill from the clean face and the gas. A tilt is from the face's normal, and the thickness runs from the clean face's highest atom to each molecule's highest, both other than H, and is averaged over the cell's molecules. The change of work function is that of the vacuum level over the face, against that under the slab. It leaves out band bending.", "layers": [{"molecules_per_nm²": 4.06, "area_per_molecule_Å²": 24.7, "molecules_in_the_cell": 2, "k_points": "2×3", "energy_of_the_equation_per_molecule_eV": {"rev-vdW-DF2": -3.31, "r²SCAN+rVV10": -3.51, "optB88-vdW": -3.99, "BEEF-vdW": -2.69}, "energy_per_area_in_rev-vdW-DF2_eV_per_nm²": -13.4, "change_of_work_function_eV": {"rev-vdW-DF2": -1.68, "r²SCAN+rVV10": -1.64, "optB88-vdW": -1.68, "BEEF-vdW": -1.59}, "tilt_of_each_tail_degrees": [45, 45], "thickness_Å": 17.7, "gauche_bonds_within_the_cell's_tails": 0, "each_molecule's_bonds_to_the_face_Å": ["N–Ga 1.91", "N–Ga 2.05"], "packings_relaxed_with_the_potential": 240, "DFT's_other_packings_above_it_eV_per_molecule": [0.09], "doubts": ["Some of these results are doubtful; see the notes after them."], "notes_on_the_results": {"doubts": ["Protons moved as it relaxed. In each cell the molecules have given 1 to the face, where by the equation they give none. The values are of the relaxed structure."]}}, {"molecules_per_nm²": 3.04, "area_per_molecule_Å²": 32.9, "molecules_in_the_cell": 1, "k_points": "3×3", "energy_of_the_equation_per_molecule_eV": {"rev-vdW-DF2": -3.44, "r²SCAN+rVV10": -3.62, "optB88-vdW": -4.12, "BEEF-vdW": -2.9}, "energy_per_area_in_rev-vdW-DF2_eV_per_nm²": -10.5, "change_of_work_function_eV": {"rev-vdW-DF2": -0.79, "r²SCAN+rVV10": -0.74, "optB88-vdW": -0.78, "BEEF-vdW": -0.68}, "tilt_of_each_tail_degrees": [58], "thickness_Å": 13.9, "gauche_bonds_within_the_cell's_tails": 0, "each_molecule's_bonds_to_the_face_Å": ["N–Ga 1.89"], "packings_relaxed_with_the_potential": 236, "DFT's_other_packings_above_it_eV_per_molecule": [0.05], "doubts": ["Some of these results are doubtful; see the notes after them."], "notes_on_the_results": {"doubts": ["Protons moved as it relaxed. In each cell the molecules have given 1 to the face, where by the equation they give none. The values are of the relaxed structure."]}}, {"molecules_per_nm²": 2.43, "area_per_molecule_Å²": 41.1, "molecules_in_the_cell": 2, "k_points": "2×2", "energy_of_the_equation_per_molecule_eV": {"rev-vdW-DF2": -3.38, "r²SCAN+rVV10": -3.59, "optB88-vdW": -4.03, "BEEF-vdW": -2.86}, "energy_per_area_in_rev-vdW-DF2_eV_per_nm²": -8.2, "change_of_work_function_eV": {"rev-vdW-DF2": -0.54, "r²SCAN+rVV10": -0.49, "optB88-vdW": -0.53, "BEEF-vdW": -0.45}, "tilt_of_each_tail_degrees": [65, 64], "thickness_Å": 11.6, "gauche_bonds_within_the_cell's_tails": 0, "each_molecule's_bonds_to_the_face_Å": ["N–Ga 1.87", "N–Ga 1.88"], "packings_relaxed_with_the_potential": 236, "DFT's_other_packings_above_it_eV_per_molecule": [0.18, 0.25, 0.34], "doubts": ["Some of these results are doubtful; see the notes after them."], "notes_on_the_results": {"doubts": ["Protons moved as it relaxed. In each cell the molecules have given 2 to the face, where by the equation they give none. The values are of the relaxed structure."]}}], "between_the_densities": {"molecules_per_nm²_with_the_lowest_energy_per_molecule": {"rev-vdW-DF2": 3.04, "r²SCAN+rVV10": 3.04, "optB88-vdW": 3.04, "BEEF-vdW": 3.04}, "one_density_is_within_0.05_eV_of_the_lowest_in_every_method": true, "energy_of_each_added_molecule_eV": {"from 2.43 to 3.04 per nm²": {"rev-vdW-DF2": -3.7, "r²SCAN+rVV10": -3.8, "optB88-vdW": -4.5, "BEEF-vdW": -3.1}, "from 3.04 to 4.06 per nm²": {"rev-vdW-DF2": -2.9, "r²SCAN+rVV10": -3.1, "optB88-vdW": -3.6, "BEEF-vdW": -2.0}}, "note": "An added molecule's energy is a small difference between two layers, which magnifies their errors several times."}, "structure_of_one_layer": {"molecules_per_nm²": 4.06, "cell_Å": [[8.376, 4.547, 0.0], [-2.469, 4.547, 0.0], [0.0, 0.0, 54.0]], "atoms_Å": ["Ga 4.11 2.42 1.25 held", "N 3.26 3.99 1.00 held", "Ga 4.36 5.29 1.80 held", "N 3.43 7.00 1.88 held", "Ga 5.57 3.05 3.78 held", "N 4.65 4.75 3.73 held", "Ga 5.75 6.06 4.62 held", "N 4.81 7.78 4.65 held", "Ga 4.52 8.35 6.51", "N 6.06 5.52 6.49", "Ga -1.24 2.28 7.46", "N -2.17 4.00 7.44", "Ga -2.42 4.58 9.31", "N -0.95 1.72 9.34", "Ga 0.12 3.12 10.18", "N -0.78 4.77 10.27", "Ga 6.90 3.93 1.25 held", "N 6.05 5.51 1.00 held", "Ga -1.23 2.26 1.80 held", "N -2.16 3.97 1.88 held", "Ga -0.01 0.02 3.78 held", "N -0.94 1.72 3.73 held", "Ga 0.16 3.03 4.62 held", "N -0.77 4.75 4.65 held", "Ga -1.07 5.31 6.52", "N 0.45 2.47 6.50", "Ga 1.54 3.79 7.41", "N 0.62 5.51 7.44", "Ga 0.32 6.05 9.36", "N 1.86 3.23 9.29", "Ga 2.90 4.70 9.93", "N 2.02 6.29 10.23", "Ga 1.32 0.90 1.25 held", "N 0.46 2.48 1.00 held", "Ga 1.56 3.78 1.80 held", "N 0.64 5.49 1.88 held", "Ga 2.78 1.54 3.78 held", "N 1.86 3.24 3.73 held", "Ga 2.95 4.55 4.62 held", "N 2.02 6.26 4.65 held", "Ga 1.71 6.82 6.52", "N 3.25 3.99 6.49", "Ga 4.36 5.32 7.38", "N 3.42 7.03 7.42", "Ga 3.08 7.56 9.29", "N 4.67 4.75 9.23", "Ga 5.72 6.03 10.26", "N 4.83 7.76 10.15", "N 5.48 5.28 12.00", "C 6.08 5.63 13.27", "C 5.94 7.11 13.63", "C 6.65 7.43 14.95", "C 6.48 8.87 15.43", "C 7.30 9.18 16.68", "C 7.11 10.60 17.22", "C 7.94 10.88 18.47", "C 7.74 12.29 19.02", "C 8.57 12.56 20.28", "C 8.38 13.97 20.85", "C 9.21 14.23 22.11", "C 9.01 15.64 22.68", "C 9.84 15.90 23.94", "C 9.65 17.30 24.51", "C 10.49 17.57 25.76", "C 10.32 18.97 26.33", "C 11.16 19.24 27.57", "C 10.98 20.66 28.12", "H 7.11 3.52 11.11", "H 5.32 4.27 11.94", "H 7.17 5.36 13.34", "H 5.61 5.04 14.08", "H 6.35 7.75 12.82", "H 4.86 7.36 13.69", "H 7.73 7.21 14.85", "H 6.27 6.75 15.73", "H 5.41 9.08 15.62", "H 6.78 9.57 14.62", "H 8.37 9.00 16.47", "H 7.03 8.45 17.48", "H 6.04 10.77 17.44", "H 7.37 11.33 16.42", "H 9.01 10.72 18.24", "H 7.68 10.14 19.25", "H 8.00 13.04 18.24", "H 6.67 12.45 19.25", "H 8.32 11.82 21.06", "H 9.65 12.40 20.05", "H 8.64 14.72 20.07", "H 7.31 14.13 21.07", "H 8.95 13.48 22.88", "H 10.28 14.07 21.88", "H 7.94 15.79 22.91", "H 9.27 16.39 21.91", "H 10.92 15.74 23.71", "H 9.58 15.15 24.71", "H 8.58 17.46 24.74", "H 9.91 18.05 23.73", "H 10.23 16.82 26.54", "H 11.56 17.39 25.53", "H 9.25 19.15 26.57", "H 10.57 19.72 25.55", "H 10.91 18.50 28.35", "H 12.23 19.07 27.33", "H 9.93 20.84 28.41", "H 11.25 21.41 27.37", "H 11.61 20.83 29.01", "N 0.71 2.24 11.93", "C 1.76 2.87 12.76", "C 1.40 4.27 13.26", "C 2.41 4.74 14.31", "C 2.12 6.13 14.88", "C 3.00 6.46 16.09", "C 2.73 7.84 16.70", "C 3.58 8.13 17.93", "C 3.35 9.53 18.51", "C 4.19 9.82 19.76", "C 3.98 11.23 20.31", "C 4.81 11.52 21.56", "C 4.60 12.93 22.12", "C 5.44 13.21 23.37", "C 5.24 14.62 23.93", "C 6.06 14.89 25.18", "C 5.87 16.29 25.75", "C 6.66 16.54 27.04", "C 6.46 17.94 27.61", "H 1.10 1.32 11.52", "H -0.10 2.01 12.51", "H 2.69 2.89 12.16", "H 1.98 2.22 13.62", "H 1.35 4.98 12.42", "H 0.39 4.24 13.71", "H 3.42 4.75 13.85", "H 2.44 4.01 15.14", "H 1.06 6.18 15.19", "H 2.25 6.89 14.09", "H 4.06 6.39 15.80", "H 2.85 5.69 16.87", "H 1.66 7.92 16.96", "H 2.91 8.62 15.93", "H 4.65 8.01 17.68", "H 3.36 7.37 18.71", "H 3.58 10.29 17.73", "H 2.28 9.66 18.75", "H 3.95 9.07 20.54", "H 5.26 9.67 19.52", "H 4.22 11.97 19.53", "H 2.90 11.38 20.54", "H 4.56 10.77 22.35", "H 5.88 11.36 21.33", "H 3.53 13.08 22.35", "H 4.85 13.67 21.33", "H 6.51 13.05 23.14", "H 5.18 12.47 24.15", "H 4.17 14.78 24.15", "H 5.50 15.36 23.15", "H 5.80 14.14 25.96", "H 7.14 14.72 24.97", "H 4.79 16.47 25.94", "H 6.17 17.04 24.99", "H 6.35 15.79 27.80", "H 7.73 16.36 26.86", "H 5.40 18.13 27.85", "H 6.77 18.71 26.88", "H 7.04 18.10 28.53"]}, "run_times": ["rev-vdW-DF2 relaxation of a molecule in VASP, with the learned potential PET-MAD-S choosing the steps, 2 runs (58 atoms): 467 to 495 s each on 32 vCPUs (AMD EPYC).", "single points of a molecule in VASP, in rev-vdW-DF2, optB88-vdW, BEEF-vdW (58 atoms): 461 s on 32 vCPUs (AMD EPYC).", "single points of a molecule in VASP, in r²SCAN+rVV10 (58 atoms): 605 s on 32 vCPUs (AMD EPYC).", "search over packings with the learned potential PET-MAD-S and D3, 13 runs (68 to 196 atoms): 268 to 1,231 s each on 32 vCPUs (AMD EPYC, Intel Xeon).", "rev-vdW-DF2 relaxation in VASP, with the learned potential PET-MAD-S choosing the steps, 10 runs (80 to 196 atoms): 458 to 2,942 s each on 32 vCPUs (AMD EPYC, Intel Xeon).", "rev-vdW-DF2 relaxation in VASP, with the learned potential PET-MAD-S choosing the steps, 4 runs (32 to 48 atoms): 364 to 797 s each on 16 vCPUs (AMD EPYC, Intel Xeon).", "single points in VASP, in rev-vdW-DF2, optB88-vdW, BEEF-vdW, 4 runs (80 to 196 atoms): 848 to 3,656 s each on 32 vCPUs (AMD EPYC, Intel Xeon).", "single points in VASP, in r²SCAN+rVV10, 6 runs (32 to 196 atoms): 1,212 to 7,790 s each on 32 vCPUs (AMD EPYC).", "single points in VASP, in rev-vdW-DF2, with spin, 3 runs (90 to 196 atoms): 638 to 1,756 s each on 32 vCPUs (AMD EPYC).", "single points in VASP, in rev-vdW-DF2, optB88-vdW, BEEF-vdW, 2 runs (32 to 48 atoms): 1,112 to 1,169 s each on 16 vCPUs (AMD EPYC).", "search over packings with the learned potential PET-MAD-S and D3, 6 runs (42 to 90 atoms): 171 to 690 s each on 16 vCPUs (AMD EPYC, Intel Xeon)."]}